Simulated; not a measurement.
{"property": "local vibrational modes of a defect", "host": "wurtzite GaN", "formula": "GaN", "defect": "Cd on a site of Ga paired with an interstitial Be", "symbol": "Cd_Ga–Be_i", "charge": "+1", "space_group_of_the_host": "P6_3mc", "series": ["Local modes of an interstitial Be paired with another defect, in wurtzite GaN", "Local modes of Cd_Ga–Be_i in wurtzite GaN, by charge", "Local modes of Cd_Ga–Be_i(+1) across hosts"], "method": "Every value is calculated by DFT, and not measured, in the plane-wave PAW program VASP 6.6.1, and is in the meta-GGA r²SCAN unless it's under another method's name. The cell has 72 sites, on the lattice of r²SCAN in our DFT code, with one mean-value k-point, a cutoff of 500 eV and the PAW files Be, Cd_GW, Ga_d_GW and N_GW_new. Its charge has a uniform background, and its forces no correction for that. Each run began with a rough one in PBEsol, from neutral atoms, whose mismatch in charge can set off a BRMIX warning there. The form and spin that it starts from were the lowest at this charge in HSE06, in a search of many sites, shapes and spins in our DFT code, on an earlier build, in which this charge is stable for some Fermi levels. That leaves out states whose carrier spreads into the host's bands. Such a search misses a lower form in about 4% of cases. r²SCAN relaxed that start, and moved the light atom (Be#1) by ±0.02 Å along three axes. The other force constants began as the perfect supercell's in r²SCAN, with guessed springs for new bonds. Those that a local mode needs were then calculated, by further moves along it, until at least 95% of it lay along calculated moves. That analysis is by our own code. To compare methods, the screened hybrid HSE06 and the GGAs PBEsol and RPBE were each set to relax the defect in that cell, and to move it there along the highest of those modes, up to three (only the highest of a degenerate set), allowing for a small change in their shape. All keep that one lattice. Each method's own would change its values. There is no dispersion term, spin–orbit coupling, temperature or zero-point expansion of the lattice.", "lab_check": "For modes of heavier atoms, r²SCAN passed a check against 45 measured lines in semiconductors, with none in an oxide. It found no mode for one. Its harmonic values of the rest were 2.0% off on average and 9% at worst, and its changes between defects in one host were 8% off, with the right sign in 269 of the 270 that were over 3%. HSE06 was about 2% off, and PBEsol and RPBE 3 to 4% too low. Over both H and heavier atoms, 45 isotope shifts were 4.6% off. Most of the measured lines were read in abstracts, reviews and tables, and no mode in a gap of the host's bands was among them.", "known_error": "In 95 defects in oxides, nitrides and other crystals with wide gaps, a cell of about twice this size changed local modes by 0.5% on average and 2.6% at most, but for one that relaxed otherwise. A 2×2×2 k-mesh changed those of about 120 defects by 0.2% on average and 3% at most. Harder PAW files at 950 eV changed 115 defects' modes by 0.5% on average and 7% at most. Moving every atom changed three defects' by at most 0.2%. A mode near a band's edge can count as local in one cell and not in another, and one can be missed if it's weakly localised, above all in a gap, or if it lies mostly on a displaced neighbour. Under 1,000 cm⁻¹ HSE06's values, which come from its forces, are now and then rough. ", "definitions": "A local mode here lies outside the perfect crystal's phonon bands (over 1% above their top, or in a gap and 2.5% clear of them), and has at least 30% of its kinetic energy on the light atoms and their neighbours. The defect's other atoms may have modes of their own, which are given apart, and only where they were calculated and lie over 2% above the bands. The point group is that of the atoms within about 3 Å of the defect, to 0.05 Å. Modes that it makes degenerate are given as one, at their mean, since the cell's shape and its k-points can split them, and can lower the point group too. Wavenumbers are harmonic unless they're called anharmonic, and are for each element's commonest isotope. Whether a mode shows in infrared absorption or Raman scattering isn't calculated. A light atom's force constants and own wavenumbers are with every other atom held, along its three principal axes, and aren't lines of a spectrum. Its quartiles are those of the wavenumbers among which its kinetic energy along that axis is shared once all atoms move. Inside the host's bands these are rough, since they rest mostly on the perfect crystal's force constants, and are no sharp lines. A small v is a vacancy.", "structure_in_r²SCAN": {"shape": "One Cd lies on a 4-fold site of Ga, with 4 N at 2.16 to 2.29 Å. One Be lies between the sites, with 3 N at 1.60 to 1.68 Å and 5 Ga at 2.21 to 2.55 Å. Those two atoms are 3.87 Å apart.", "point_group": "C1, but within 0.15 Å of Cs", "atoms_Å": {"Be#1": "0.000 0.000 0.000", "N#2": "-1.380 0.794 0.177", "N#3": "1.403 0.872 0.253", "N#4": "-0.062 -1.655 0.256", "Ga#5": "1.679 -0.979 1.059", "Ga#6": "-0.105 2.046 1.016", "Ga#7": "-1.831 -0.938 1.013", "Ga#8": "1.537 0.989 -1.779", "Ga#9": "-0.101 -1.832 -1.774", "Cd#10": "-3.246 1.896 0.904", "N#11": "1.493 -0.873 -2.323"}, "largest_force_left_eV/Å": 0.006}, "electrons_in_r²SCAN": {"net_spin_μB": 0, "least_gap_within_one_spin_at_the_k_point_eV": 3.32, "energies_of_other_net_spins_above_it_unrelaxed_eV": {"2 μB": 3.32}}, "top_of_the_host's_phonon_bands_in_r²SCAN": "742 cm⁻¹, from the force constants of a perfect cell of 156 sites. Those lack the long-range field of the longest longitudinal optical waves, which may lie higher, or in a gap. Without that field a gap among the optical bands can also close, and a mode in it then isn't listed.", "local_modes": [{"r²SCAN_wavenumber_cm⁻¹": 957, "degeneracy": 1, "lies": "29% above the host's phonon bands", "motion": "It mainly stretches N#2–Be#1.", "shares_of_its_kinetic_energy": {"Be#1": 0.7, "N#2": 0.25}, "moves_for_a_longest_of_1": {"Be#1": "0.87 -0.49 0.01", "N#2": "-0.41 0.24 0.02", "N#3": "-0.10 -0.02 -0.02", "N#4": "-0.03 0.09 -0.02"}, "changes_of_bonds_with_those_moves": {"Be#1–N#2": 1.47, "Be#1–N#3": -0.57, "Be#1–N#4": -0.54, "Be#1–Ga#5": -0.92, "Be#1–Ga#6": 0.49, "Be#1–Ga#7": 0.5, "Be#1–Ga#8": -0.33, "Be#1–Ga#9": -0.32}, "direction_of_Be#1's_move": "89° from the c axis", "isotopes_in_r²SCAN": [{"change": "¹⁵N in place of ¹⁴N at N#2", "wavenumber_cm⁻¹": 950, "shift_cm⁻¹": -7.6}], "by_method_cm⁻¹": {"r²SCAN": 957, "HSE06": 967, "PBEsol": 935, "RPBE": 946}, "methods'_range_as_%_of_their_mean": 3.4}, {"r²SCAN_wavenumber_cm⁻¹": 824, "degeneracy": 1, "lies": "11% above the host's phonon bands", "shares_of_its_kinetic_energy": {"Be#1": 0.56, "N#3": 0.14, "N#4": 0.13}, "moves_for_a_longest_of_1": {"Be#1": "-0.49 -0.87 -0.01", "N#2": "0.03 0.07 0.00", "N#3": "0.33 0.23 0.05", "N#4": "0.03 0.38 -0.05", "N#11": "0.04 0.07 0.00"}, "changes_of_bonds_with_those_moves": {"Be#1–N#3": 1.27, "Be#1–N#4": -1.26, "Be#1–Ga#6": 0.8, "Be#1–Ga#7": -0.78, "Be#1–Ga#8": 0.65, "Be#1–Ga#9": -0.67}, "direction_of_Be#1's_move": "90° from the c axis", "by_method_cm⁻¹": {"r²SCAN": 824, "HSE06": 838, "PBEsol": 813, "RPBE": 824}, "methods'_range_as_%_of_their_mean": 3.0}, {"r²SCAN_wavenumber_cm⁻¹": 518, "degeneracy": 1, "lies": "in the gap between the host's phonon bands, from 342 to 538 cm⁻¹", "shares_of_its_kinetic_energy": {"Be#1": 0.18, "N#4": 0.18, "N#2": 0.17, "N#3": 0.15, "N#11": 0.08, "Ga#5": 0.02}, "moves_for_a_longest_of_1": {"Be#1": "-0.05 0.06 1.00", "N#2": "-0.03 0.01 0.79", "N#3": "0.40 -0.47 -0.41", "N#4": "0.61 -0.08 -0.52", "Ga#5": "-0.11 0.06 0.01", "Ga#6": "-0.05 -0.03 -0.03", "Ga#7": "0.00 0.06 -0.03", "Ga#8": "0.00 0.07 0.03", "Ga#9": "-0.06 -0.04 0.04", "N#11": "0.11 -0.05 -0.52"}, "changes_of_bonds_with_those_moves": {"Be#1–N#3": -0.11, "Be#1–N#4": -0.12, "Be#1–Ga#5": -0.52, "Be#1–Ga#6": -0.54, "Be#1–Ga#7": -0.49, "Be#1–Ga#8": 0.71, "Be#1–Ga#9": 0.74}, "by_method_cm⁻¹": {"r²SCAN": 518, "HSE06": 516, "PBEsol": 497, "RPBE": 504}, "methods'_range_as_%_of_their_mean": 4.1}, {"r²SCAN_wavenumber_cm⁻¹": 494, "degeneracy": 1, "lies": "in the gap between the host's phonon bands, from 342 to 538 cm⁻¹", "shares_of_its_kinetic_energy": {"Be#1": 0.26, "N#4": 0.24, "N#3": 0.21, "Ga#5": 0.05, "N#2": 0.04, "N#11": 0.03, "Ga#9": 0.02, "Ga#6": 0.02}, "moves_for_a_longest_of_1": {"Be#1": "0.27 0.10 0.96", "N#2": "0.30 0.11 0.03", "N#3": "0.44 -0.07 0.59", "N#4": "-0.31 0.11 0.71", "Ga#5": "-0.09 0.07 -0.11", "Ga#6": "-0.02 -0.08 -0.06", "Ga#7": "0.04 -0.01 -0.04", "Ga#8": "0.02 0.02 -0.06", "Ga#9": "0.02 -0.05 -0.09", "N#11": "-0.05 0.00 0.27"}, "changes_of_bonds_with_those_moves": {"Be#1–N#2": -0.12, "Be#1–Ga#5": -0.77, "Be#1–Ga#6": -0.6, "Be#1–Ga#7": -0.21, "Be#1–Ga#8": 0.53, "Be#1–Ga#9": 0.85}, "direction_of_Be#1's_move": "17° from the c axis"}, {"r²SCAN_wavenumber_cm⁻¹": 493, "degeneracy": 1, "lies": "in the gap between the host's phonon bands, from 342 to 538 cm⁻¹", "motion": "It's mostly a motion of other atoms, with under a tenth of its kinetic energy on Be#1.", "shares_of_its_kinetic_energy": {"N#3": 0.35, "N#4": 0.3, "N#2": 0.12, "Be#1": 0.09}, "moves_for_a_longest_of_1": {"Be#1": "-0.11 -0.42 0.44", "N#2": "-0.17 -0.56 0.01", "N#3": "-0.70 0.49 0.52", "N#4": "0.77 -0.51 0.08", "Ga#5": "-0.07 -0.01 -0.05", "Ga#6": "0.06 0.02 -0.01", "Ga#7": "0.03 0.08 -0.03", "Ga#8": "0.06 -0.01 -0.07", "N#11": "0.02 0.07 0.13"}, "changes_of_bonds_with_those_moves": {"Be#1–Ga#5": -0.39, "Be#1–Ga#6": 0.19, "Be#1–Ga#7": -0.53, "Be#1–Ga#8": 0.62}}, {"r²SCAN_wavenumber_cm⁻¹": 473, "degeneracy": 1, "lies": "in the gap between the host's phonon bands, from 342 to 538 cm⁻¹", "shares_of_its_kinetic_energy": {"N#3": 0.34, "N#4": 0.33, "Be#1": 0.15, "Ga#7": 0.04, "Ga#6": 0.04}, "moves_for_a_longest_of_1": {"Be#1": "0.43 0.70 -0.08", "N#2": "0.05 0.04 -0.01", "N#3": "0.32 0.94 0.13", "N#4": "0.62 0.74 -0.20", "Ga#6": "0.01 -0.14 -0.06", "Ga#7": "-0.13 -0.06 0.07", "Ga#8": "-0.03 -0.04 0.03"}, "changes_of_bonds_with_those_moves": {"Be#1–Ga#6": -0.72, "Be#1–Ga#7": 0.82, "Be#1–Ga#8": -0.64, "Be#1–Ga#9": 0.51}}, {"r²SCAN_wavenumber_cm⁻¹": 451, "degeneracy": 1, "lies": "in the gap between the host's phonon bands, from 342 to 538 cm⁻¹", "shares_of_its_kinetic_energy": {"N#2": 0.38, "Be#1": 0.2, "N#3": 0.12, "N#4": 0.1, "Ga#5": 0.04, "Ga#6": 0.04, "Ga#7": 0.04}, "moves_for_a_longest_of_1": {"Be#1": "0.69 -0.38 -0.44", "N#2": "0.84 -0.47 -0.26", "N#3": "0.56 -0.09 -0.09", "N#4": "0.27 -0.43 -0.10", "Ga#5": "-0.12 0.07 -0.06", "Ga#6": "-0.02 0.13 0.06", "Ga#7": "-0.12 -0.05 0.06", "Ga#8": "-0.04 -0.04 0.04", "Ga#9": "0.02 0.05 0.04", "Cd#10": "-0.04 0.02 0.02"}, "changes_of_bonds_with_those_moves": {"Be#1–N#2": -0.16, "Be#1–N#4": 0.12, "Be#1–Ga#5": -0.62, "Be#1–Ga#6": 0.71, "Be#1–Ga#7": 0.73, "Be#1–Ga#8": -0.64, "Be#1–Ga#9": -0.62}, "isotopes_in_r²SCAN": [{"change": "¹⁵N in place of ¹⁴N at N#2", "wavenumber_cm⁻¹": 445, "shift_cm⁻¹": -6.1}]}], "light_atoms_in_r²SCAN": [{"atom": "Be#1", "neighbours_Å": {"N#2": 1.602, "N#3": 1.672, "N#4": 1.676, "Ga#5": 2.213, "Ga#6": 2.287, "Ga#7": 2.293, "Ga#8": 2.55, "Ga#9": 2.552}, "principal_axes": [{"axis": "-0.87 0.50 -0.03", "force_constant_eV/Å²": 23.5, "own_wavenumber_cm⁻¹": 842, "quartiles_cm⁻¹": [590, 960, 960]}, {"axis": "0.50 0.87 0.01", "force_constant_eV/Å²": 16.6, "own_wavenumber_cm⁻¹": 709, "quartiles_cm⁻¹": [490, 820, 820]}, {"axis": "-0.03 0.01 1.00", "force_constant_eV/Å²": 8.47, "own_wavenumber_cm⁻¹": 506, "quartiles_cm⁻¹": [490, 520, 550]}]}], "bonds_by_method_Å": {"Be#1–N#2": {"r²SCAN": 1.602, "HSE06": 1.605, "PBEsol": 1.617, "RPBE": 1.614}}, "host_crystal": {"primitive_cell_Å": ["3.1839 0.0000 0.0000", "-1.5920 2.7574 0.0000", "0.0000 0.0000 5.1846"], "supercell_matrices": {"72 sites": [[-2, 1, 1], [2, -1, 1], [3, 3, 1]]}}, "run_times": ["r²SCAN relaxation, force constants and local modes, in VASP, in the small cell (73 atoms): 8,156 s on 16 vCPUs (Intel Xeon).", "HSE06 relaxation and displacements, in VASP, in the small cell (73 atoms): 2,665 s on 32 vCPUs (Intel Xeon).", "PBEsol relaxation and displacements, in VASP, in the small cell (73 atoms): 499 s on 16 vCPUs (Intel Xeon).", "RPBE relaxation and displacements, in VASP, in the small cell (73 atoms): 456 s on 16 vCPUs (Intel Xeon).", "r²SCAN single point at another spin, in VASP, in the small cell (73 atoms): 402 s on 16 vCPUs (Intel Xeon)."]}